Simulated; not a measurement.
{"series": "Adsorption of the hydrides of Si, P, S and Cl on AlN(10-10), with one F on each top Al and one H on each top N", "what_changes": "the element", "about": "These values are gathered from the members' own records, and the series may have further members that aren't given here. A pair of members is compared in the methods that have both. The methods disagree on it if two put it in opposite orders, each by more than any stated margin, and it's otherwise too close to tell if one is within that margin. Signs are counted likewise. A percentage is null where the mean size is within the margin. Agreement between methods doesn't show that they're right.", "quantities": [{"quantity": "adsorption energy, in eV", "methods_and_checks": ["Plane-wave PAW DFT, with one adsorbate in a periodic slab's cell. A learned potential proposed the poses, r²SCAN+rVV10 relaxed the best, and the other functionals took its lowest structure, which they relaxed again on metals and left as it was elsewhere, so another form may be lower in them. Each value is for the lowest structure found in which the adsorbate stays whole, counted from the clean slab and the free adsorbate, and is negative for binding. A member that reacted in every start, or in effect in its lowest structure, is missing. Reactions weren't searched for and no barrier was calculated, so a member with no remark on a lower product may be only metastable too. Members can also differ in their cell, as each one's coverage shows, and unlike surfaces in their slab's thickness and in how fully they're ended."], "members": [{"member": "SiH4", "note": "1.1 per nm²; no bond to the surface; its class is unchecked against measurements", "r²SCAN+rVV10": -0.3, "rev-vdW-DF2": -0.27, "RPBE-D3": -0.28, "HSE06-D3": -0.35, "ωB97M-V": -0.33}, {"member": "PH3", "note": "1.1 per nm²; no bond to the surface; its class is unchecked against measurements", "r²SCAN+rVV10": -0.4, "rev-vdW-DF2": -0.35, "RPBE-D3": -0.35, "HSE06-D3": -0.46, "ωB97M-V": -0.41}, {"member": "H2S", "note": "1.1 per nm²; hydrogen-bonded; its class is unchecked against measurements", "r²SCAN+rVV10": -0.47, "rev-vdW-DF2": -0.42, "RPBE-D3": -0.44, "HSE06-D3": -0.51, "ωB97M-V": -0.47}, {"member": "HCl", "note": "1.1 per nm²; no bond to the surface; its class is unchecked against measurements", "r²SCAN+rVV10": -0.44, "rev-vdW-DF2": -0.37, "RPBE-D3": -0.39, "HSE06-D3": -0.44, "ωB97M-V": -0.43}], "agreement": {"margin": 0.05, "all methods": {"on_each_member's_sign": {"agree": 4, "disagree": 0}, "on_each_pair's_order": {"agree": 3, "disagree": 0, "too_close_to_tell": 3}}, "rev-vdW-DF2 against r²SCAN+rVV10": {"on_each_member's_sign": {"agree": 4, "disagree": 0}, "on_each_pair's_order": {"agree": 4, "disagree": 0, "too_close_to_tell": 2}, "mean_difference": 0.05, "mean_absolute_difference_as_percent_of_the_mean_size": 12.4, "mean_absolute_difference_in_changes_between_members_as_percent_of_their_mean_size": 21.8}, "RPBE-D3 against r²SCAN+rVV10": {"on_each_member's_sign": {"agree": 4, "disagree": 0}, "on_each_pair's_order": {"agree": 4, "disagree": 0, "too_close_to_tell": 2}, "mean_difference": 0.0375, "mean_absolute_difference_as_percent_of_the_mean_size": 9.3, "mean_absolute_difference_in_changes_between_members_as_percent_of_their_mean_size": 20.0}, "HSE06-D3 against r²SCAN+rVV10": {"on_each_member's_sign": {"agree": 4, "disagree": 0}, "on_each_pair's_order": {"agree": 3, "disagree": 0, "too_close_to_tell": 3}, "mean_difference": -0.0375, "mean_absolute_difference_as_percent_of_the_mean_size": 9.3, "mean_absolute_difference_in_changes_between_members_as_percent_of_their_mean_size": 34.5}, "ωB97M-V against r²SCAN+rVV10": {"on_each_member's_sign": {"agree": 4, "disagree": 0}, "on_each_pair's_order": {"agree": 4, "disagree": 0, "too_close_to_tell": 2}, "mean_difference": -0.0075, "mean_absolute_difference_as_percent_of_the_mean_size": 3.1, "mean_absolute_difference_in_changes_between_members_as_percent_of_their_mean_size": 23.6}}}]}